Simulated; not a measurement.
{"reaction": "HfCl4 + Si(OH)2(OSiH3)2 → Hf(OSi(OH)(OSiH3)2)Cl3 + HCl", "site": "Si(OH)2(OSiH3)2 stands for a geminal silanol. The surface is silica.", "what": "Exchange. It breaks Hf–Cl and H–O, and makes Hf–O and H–Cl.", "about": "In area-selective deposition, unwanted growth often starts at a few sites or flaws of the surface that should stay bare. This is one first reaction at such a site, of a precursor, a fragment of one, an inhibitor, a co-reactant or a by-product. The second reactant is a small molecule that stands for one site of a surface, and its other groups only cap the bonds that would go on into the solid. It's free in the gas, so it lacks the solid's stiffness, crowding and neighbouring sites, and a cap that bends round and binds can set a value or a trend. Each molecule is taken as a monomer, though some dimerise, as many of Al's do. The entropies and rates are those of two free molecules, so they don't give a chance of sticking to a surface. The reaction was listed by rule, so the same pair may react faster in another way, and its molecules may never have been made. A complex may be held by a cap, and needn't be the lowest. Formulas show which atoms were joined at the start, and no multiple bonds.", "method": {"program": "PySCF 2.15.1, in Gaussian basis sets with density fitting. Elements beyond Kr have scalar-relativistic core potentials, and lighter ones no relativity.", "search": "The learned potential OrbMol-v2 searched each molecule's shapes, conformers and spins. It sought the path from random guesses with the bonds half made, and by drawing the free molecules together, and followed each saddle down on both sides. Isomers of one complex are taken to interconvert freely.", "structures": "The lowest few forms of each molecule and the lowest path's saddles were relaxed in ωB97X-D3(BJ), in def2-TZVP with def2-SVP on C and H. So were that path's intermediates, and the reactants' complex and the deepest one where the potential binds them by over 34 kJ/mol, in one whole spin. That functional also gave the harmonic vibrations (by finite differences), the dipoles, the Mayer bond orders and the Hirshfeld charges, whose free atoms are spherical, spin-restricted Hartree–Fock ones.", "energies": "Single points on those structures in def2-TZVPD, with no counterpoise correction. ωB97M-V is the main method, and each molecule has the spin that is lowest in it. Open shells are unrestricted, and so is a singlet saddle, pair's complex or molecule with a partly filled d shell, where ωB97X-D3(BJ) finds that lower. Those states were tested for stability only in that functional, from which the others start. The d⁰ molecules of Cr, Ru and Os were tested too, unless a doubt says otherwise, but are taken as open shells only where all four functionals prefer that by 8 kJ/mol or more, since exact exchange favours it. Other singlet molecules are restricted and untested. r²SCAN has no exact exchange, and usually puts barriers too low. Spin–orbit coupling is left out, but for the levels of free O, OH and halogen atoms, which are from separate first-order PBE0 runs in our DFT code.", "thermal_terms": "Ideal gases at 1 bar, of rigid rotors with unscaled harmonic vibrations, each in one conformer. The entropy of modes under about 100 cm⁻¹ is damped by Grimme's formula. All the methods share these terms.", "rates": "Transition-state theory from the free reactants over each saddle, with Eckart's tunnelling. That is in series with their meeting, as hard spheres 5 Å across, and with the products' parting, by detailed balance with such a meeting (or for a single product, with its falling apart at kT/h). They're forward rates, in the limit of high pressure, with any complex in a steady state. An error of 10 kJ/mol changes one eightfold at 300 °C. The shared entropies' error can be tenfold too, and isn't in the spread."}, "known_errors": ["Against measurements on small molecules, ωB97M-V missed three of our five marks. Its reaction enthalpies are off by 7 kJ/mol on average (8%) in 27 cases with no transition metal, which passed, and by 20 (24%) in 14 with one, which missed. Its 16 rates of abstraction are off threefold on average, which passed. Its 12 other rates are off twentyfold, and their changes between like cases by 106%, which missed. The worst are its only two of transition metals: Ti(NMe2)4 with NH3 is ten million times too slow, for no known reason, and Fe(CO)4 with H2, which changes spin, 20,000 times too fast. Its 20 activation energies are off by 7 kJ/mol (42%), which missed. In that order CCSD(T), which lacks that Ti case, is off by 6%, 16%, elevenfold, eightfold and 21%. Four more cases have no calculated rate. Nearly all the rates are of silanes and germanes, and none is of Mo, W, Ru, Rh or Ir, nor of an exchange between centres, a silylation, an addition to an oxo or a transfer of O.", "In 47 random cases with a rate, most of them small, a separate search from other random starts gave one over ten times higher in 1 (2%), by 300,000 times, and over ten times lower in 2.", "DFT refines only the potential's lowest saddle for a stage, unless that fails. ", "No site's model was checked against a measurement on a surface. So a small difference between two sites may be chance."], "molecules": {"HfCl4": {"spin": "singlet", "reacting_bonds": ["Hf–Cl 2.31 Å, order 1.17"], "charges_e": ["Hf +0.66"], "dipole_D": 0.0, "symmetry_number": 12}, "Si(OH)2(OSiH3)2": {"spin": "singlet", "reacting_bonds": ["H–O 0.96 Å, order 0.93"], "dipole_D": 1.16, "symmetry_number": 1}, "Hf(OSi(OH)(OSiH3)2)Cl3": {"spin": "singlet", "reacting_bonds": ["Hf–O 1.97 Å, order 0.98"], "charges_e": ["Hf +0.68"], "dipole_D": 4.3, "symmetry_number": 1}, "HCl": {"spin": "singlet", "reacting_bonds": ["H–Cl 1.28 Å, order 0.99"], "dipole_D": 1.26, "symmetry_number": 1}}, "reaction_enthalpy_at_298_K_kJ_mol": {"ωB97M-V": -19.6, "PW6B95-D3(BJ)": -19.2, "PBE0-D3(BJ)": -11.7, "r²SCAN-D4": -11.6, "range": "8.0 kJ/mol, 52% of their mean size", "signs": "agree"}, "of_which_zero_point_kJ_mol": -7.8, "reaction_entropy_at_298_K_J_mol_K": -41.2, "ωB97M-V_reaction_free_energy_at_1_bar_kJ_mol": {"100 °C": -3.7, "200 °C": 1.2, "300 °C": 6.1, "400 °C": 11.0}, "paths": [{"whole_spin": "singlet", "tries": 224, "path": "The lowest found. A lower one may exist.", "stages": [{"saddle_between": "the reactants' complex and the products' complex, by descents on the potential, whose saddle is like this one", "imaginary_mode_cm-1": "471i", "enthalpy_over_the_free_reactants_at_298_K_kJ_mol": {"ωB97M-V": -29.2, "PW6B95-D3(BJ)": -27.8, "PBE0-D3(BJ)": -26.1, "r²SCAN-D4": -28.9, "range": "3.1 kJ/mol, 11% of their mean size", "signs": "agree"}, "of_which_zero_point_kJ_mol": -5.6, "entropy_at_298_K_J_mol_K": -205.7, "parting": ["Hf–Cl 2.71 Å, order 0.46", "H–O 1.44 Å, order 0.20"], "forming": ["Hf–O 2.12 Å, order 0.67", "H–Cl 1.41 Å, order 0.70"], "other_bonds_between_the_two": ["Hf–O 2.32 Å, order 0.31"], "charge_on_the_first_reactants_atoms_e": -0.03, "structure_Å": "Hf 0.00 0.00 0.00; Cl 0.50 0.84 2.15; Cl -1.12 -1.47 -1.99; Cl 2.13 -0.32 -0.96; Cl -0.83 1.94 -1.00; O -1.23 -1.99 3.14; H -0.94 -1.13 3.47; Si -1.16 -2.21 1.53; O -1.76 -1.00 0.62; H -1.81 -1.41 -0.76; O 0.40 -2.08 0.95; Si 1.83 -2.91 1.24; H 1.48 -4.00 2.18; H 2.80 -1.98 1.85; H 2.31 -3.46 -0.05; O -1.76 -3.66 1.19; Si -2.38 -4.96 2.01; H -2.76 -5.96 0.99; H -3.57 -4.53 2.79; H -1.34 -5.51 2.91"}], "lowest_complexes_found": [{"what": "the reactants' complex", "enthalpy_over_the_free_reactants_at_298_K_kJ_mol": {"ωB97M-V": -90.8, "PW6B95-D3(BJ)": -89.4, "PBE0-D3(BJ)": -78.9, "r²SCAN-D4": -78.0, "range": "12.8 kJ/mol, 15% of their mean size", "signs": "agree"}, "entropy_at_298_K_J_mol_K": -208.5, "parting": ["Hf–Cl 2.42 Å, order 0.94", "H–O 0.97 Å, order 0.90"], "forming": ["Hf–O 2.37 Å, order 0.30", "H–Cl 2.74 Å, order 0.00"], "other_bonds_between_the_two": ["Hf–O 2.37 Å, order 0.30"], "charge_on_the_first_reactants_atoms_e": -0.28}]}], "rates": {"°C": [100, 200, 300, 400], "log10_rate_constant_cm3_per_molecule_and_s": {"ωB97M-V": [-13.1, -13.8, -14.3, -14.5], "PW6B95-D3(BJ)": [-13.3, -14.0, -14.4, -14.6], "PBE0-D3(BJ)": [-13.6, -14.2, -14.5, -14.8], "r²SCAN-D4": [-13.2, -13.9, -14.3, -14.5], "range": [0.5, 0.4, 0.2, 0.3]}, "ωB97M-V_log10_chance_per_collision": [-3.4, -4.2, -4.7, -5.0], "ωB97M-V_limited_at_300_°C_by": "a saddle", "ωB97M-V_tunnelling_factor_at_the_highest_saddle": [1.0, 1.0, 1.0, 1.0]}, "doubts": ["Some of these results are doubtful; see the notes after them."], "notes_on_the_results": {"doubts": ["In the product the new group has bent back and binds the metal again (Hf–O 2.39 Å, order 0.26), which lowers its enthalpy and entropy. A surface may not allow that, unless it's by a neighbouring group of the site itself.", "The highest saddle is also held by another of the model's groups (Hf–O 2.32 Å, order 0.31). Unless that is a neighbouring group of the site itself, a surface may not offer it, so the saddle may lie too low.", "Its highest saddle lies below the free reactants in electronic energy, where transition-state theory overstates the rate. No barrier was sought on the way into the complex before it."]}, "run_times": ["search over shapes, conformers and spins, with the learned potential OrbMol-v2, 4 runs (2 to 18 atoms): 10 to 101 s each on 4 vCPUs (AMD EPYC).", "ωB97X-D3(BJ) relaxations and vibrations, and single points in four functionals, in PySCF, 2 runs (5 to 15 atoms): 181 to 1,181 s each on 8 vCPUs (AMD EPYC).", "ωB97X-D3(BJ) relaxations and vibrations, and single points in four functionals, in PySCF (18 atoms): 3,315 s on 16 vCPUs (AMD EPYC).", "ωB97X-D3(BJ) relaxations and vibrations, and single points in four functionals, in PySCF (2 atoms): 8 s on 4 vCPUs (AMD EPYC).", "search for a reaction's path, with the learned potential OrbMol-v2, 2 runs (20 atoms): 381 to 544 s each on 16 vCPUs (AMD EPYC, Intel Xeon).", "ωB97X-D3(BJ) saddle search and vibrations, and single points in four functionals, in PySCF (20 atoms): 2,751 s on 32 vCPUs (AMD EPYC).", "ωB97X-D3(BJ) relaxation of a complex, its vibrations, and single points in four functionals, in PySCF (20 atoms): 2,880 s on 32 vCPUs (AMD EPYC)."]}